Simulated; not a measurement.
{"series": "Ideal strengths of rutile-type SnO2", "what_changes": "the load", "about": "These values are gathered from the members' own records, and the series may have further members that aren't given here. A pair of members is compared in the methods that have both. The methods disagree on it if two put it in opposite orders, each by more than any stated margin, and it's otherwise too close to tell if one is within that margin. Signs are counted likewise. A percentage is null where the mean size is within the margin. Agreement between methods doesn't show that they're right.", "quantities": [{"quantity": "the peak stress, in GPa", "methods_and_checks": [{"for": ["tension along [0 0 1]", "tension along [1 0 0]", "tension along [1 1 0]"], "about": "The ideal strength is the first peak of the true stress against the engineering strain, along a path that keeps the cell's periodicity and the symmetry that the load leaves. It is an upper bound for a crystal with no defects, and real ones usually fail far below it. Each functional followed its own path in VASP 6.6.1 (a patched build), but any value of HSE06's is an estimate from a single point. On the cases calculated so far, the main method missed its check against published measurements, most of them taken from abstracts or at second hand: the limit in tension should be at least the strength of the best whiskers, nanowires and sheets, and was 2.4 times that at the median of 31 axes. But it was over 10% below in 5, mostly fcc metals along [1 1 0], whose measurements are themselves doubtful. Over all, the order was right in 84% of the pairs whose measurements differ by over 30%."}, {"for": ["shear on (0 0 1) along [0 1 0]", "shear on (0 1 0) along [0 0 1]", "shear on (1 1 0) along [0 0 1]"], "about": "The ideal strength is the first peak of the true stress against the engineering strain, along a path that keeps the cell's periodicity and the symmetry that the load leaves. It is an upper bound for a crystal with no defects, and real ones usually fail far below it. Each functional followed its own path in VASP 6.6.1 (a patched build), but any value of HSE06's is an estimate from a single point. On the cases calculated so far, the main method missed its check against published measurements, most of them taken from abstracts or at second hand: a crystal's lowest limit in shear differed from the stress at an indenter's first pop-in by 38% (1.9 GPa) at the median of 22 crystals, and was the higher in 12, and the order was right in 83% of the pairs whose measurements differ by over 30%."}], "members": [{"member": "tension along [0 0 1]", "note": "In r²SCAN the path becomes unstable at about 20.3% strain and 34.4 GPa, which is 95% of its highest stress, by a soft phonon at q = (0, 0, 0.5). Beyond that the crystal would leave this path. It may fail there, or turn into a less symmetric form that carries more, which wasn't followed.", "r2SCAN": 36.0, "PBEsol": 33.4, "RPBE": 27.5, "HSE06": 36.6}, {"member": "tension along [1 0 0]", "note": "In r²SCAN the path becomes unstable at about 23.1% strain and 25.7 GPa, which is 96% of its highest stress, by a soft phonon at q = (0, 0, 0.5). Beyond that the crystal would leave this path. It may fail there, or turn into a less symmetric form that carries more, which wasn't followed.", "r2SCAN": 26.7, "PBEsol": 24.4, "RPBE": 18.2, "HSE06": 27.1}, {"member": "tension along [1 1 0]", "note": "In r²SCAN the path becomes unstable at about 8.5% strain and 21.9 GPa, which is 82% of its highest stress, by a soft phonon at q = (0, 0, 0.5). Beyond that the crystal would leave this path. It may fail there, or turn into a less symmetric form that carries more, which wasn't followed.", "r2SCAN": 26.6, "PBEsol": 24.2, "RPBE": 17.8, "HSE06": 26.1}, {"member": "shear on (0 0 1) along [0 1 0]", "r2SCAN": 25.8, "PBEsol": 22.0, "RPBE": 21.8, "HSE06": 27.8}, {"member": "shear on (0 1 0) along [0 0 1]", "note": "The peak is far out, so a distortion that the path forbids may well set in much earlier.", "r2SCAN": 23.1, "PBEsol": 20.9, "RPBE": 17.7, "HSE06": 23.3}, {"member": "shear on (1 1 0) along [0 0 1]", "r2SCAN": 20.6, "PBEsol": 18.6, "RPBE": 16.0, "HSE06": 20.8}], "agreement": {"margin": 0.2, "all methods": {"on_each_member's_sign": {"agree": 6, "disagree": 0}, "on_each_pair's_order": {"agree": 11, "disagree": 2, "too_close_to_tell": 2}}, "PBEsol against r2SCAN": {"on_each_member's_sign": {"agree": 6, "disagree": 0}, "on_each_pair's_order": {"agree": 14, "disagree": 0, "too_close_to_tell": 1}, "mean_difference": -2.55, "mean_absolute_difference_as_percent_of_the_mean_size": 9.6, "mean_absolute_difference_in_changes_between_members_as_percent_of_their_mean_size": 11.6}, "RPBE against r2SCAN": {"on_each_member's_sign": {"agree": 6, "disagree": 0}, "on_each_pair's_order": {"agree": 11, "disagree": 2, "too_close_to_tell": 2}, "mean_difference": -6.63, "mean_absolute_difference_as_percent_of_the_mean_size": 25.1, "mean_absolute_difference_in_changes_between_members_as_percent_of_their_mean_size": 43.8}, "HSE06 against r2SCAN": {"on_each_member's_sign": {"agree": 6, "disagree": 0}, "on_each_pair's_order": {"agree": 12, "disagree": 2, "too_close_to_tell": 1}, "mean_difference": 0.483, "mean_absolute_difference_as_percent_of_the_mean_size": 2.5, "mean_absolute_difference_in_changes_between_members_as_percent_of_their_mean_size": 15.7}}}, {"quantity": "the strain at the peak, in per cent", "methods_and_checks": [{"for": ["tension along [0 0 1]", "tension along [1 0 0]", "tension along [1 1 0]"], "about": "The ideal strength is the first peak of the true stress against the engineering strain, along a path that keeps the cell's periodicity and the symmetry that the load leaves. It is an upper bound for a crystal with no defects, and real ones usually fail far below it. Each functional followed its own path in VASP 6.6.1 (a patched build), but any value of HSE06's is an estimate from a single point. On the cases calculated so far, the main method missed its check against published measurements, most of them taken from abstracts or at second hand: the limit in tension should be at least the strength of the best whiskers, nanowires and sheets, and was 2.4 times that at the median of 31 axes. But it was over 10% below in 5, mostly fcc metals along [1 1 0], whose measurements are themselves doubtful. Over all, the order was right in 84% of the pairs whose measurements differ by over 30%."}, {"for": ["shear on (0 0 1) along [0 1 0]", "shear on (0 1 0) along [0 0 1]", "shear on (1 1 0) along [0 0 1]"], "about": "The ideal strength is the first peak of the true stress against the engineering strain, along a path that keeps the cell's periodicity and the symmetry that the load leaves. It is an upper bound for a crystal with no defects, and real ones usually fail far below it. Each functional followed its own path in VASP 6.6.1 (a patched build), but any value of HSE06's is an estimate from a single point. On the cases calculated so far, the main method missed its check against published measurements, most of them taken from abstracts or at second hand: a crystal's lowest limit in shear differed from the stress at an indenter's first pop-in by 38% (1.9 GPa) at the median of 22 crystals, and was the higher in 12, and the order was right in 83% of the pairs whose measurements differ by over 30%."}], "members": [{"member": "tension along [0 0 1]", "note": "In r²SCAN the path becomes unstable at about 20.3% strain and 34.4 GPa, which is 95% of its highest stress, by a soft phonon at q = (0, 0, 0.5). Beyond that the crystal would leave this path. It may fail there, or turn into a less symmetric form that carries more, which wasn't followed.", "r2SCAN": 27.5, "PBEsol": 30.0, "RPBE": 27.5}, {"member": "tension along [1 0 0]", "note": "In r²SCAN the path becomes unstable at about 23.1% strain and 25.7 GPa, which is 96% of its highest stress, by a soft phonon at q = (0, 0, 0.5). Beyond that the crystal would leave this path. It may fail there, or turn into a less symmetric form that carries more, which wasn't followed.", "r2SCAN": 27.5, "PBEsol": 27.5, "RPBE": 25.0}, {"member": "tension along [1 1 0]", "note": "In r²SCAN the path becomes unstable at about 8.5% strain and 21.9 GPa, which is 82% of its highest stress, by a soft phonon at q = (0, 0, 0.5). Beyond that the crystal would leave this path. It may fail there, or turn into a less symmetric form that carries more, which wasn't followed.", "r2SCAN": 15.0, "PBEsol": 15.0, "RPBE": 13.6}, {"member": "shear on (0 0 1) along [0 1 0]", "r2SCAN": 35.0, "PBEsol": 33.2, "RPBE": 36.8}, {"member": "shear on (0 1 0) along [0 0 1]", "note": "The peak is far out, so a distortion that the path forbids may well set in much earlier.", "r2SCAN": 43.8, "PBEsol": 42.0, "RPBE": 38.5}, {"member": "shear on (1 1 0) along [0 0 1]", "r2SCAN": 28.0, "PBEsol": 28.0, "RPBE": 28.0}], "agreement": {"margin": 2.0, "all methods": {"on_each_member's_sign": {"agree": 6, "disagree": 0}, "on_each_pair's_order": {"agree": 11, "disagree": 0, "too_close_to_tell": 4}}, "PBEsol against r2SCAN": {"on_each_member's_sign": {"agree": 6, "disagree": 0}, "on_each_pair's_order": {"agree": 12, "disagree": 0, "too_close_to_tell": 3}, "mean_difference": -0.183, "mean_absolute_difference_as_percent_of_the_mean_size": 3.5, "mean_absolute_difference_in_changes_between_members_as_percent_of_their_mean_size": 16.1}, "RPBE against r2SCAN": {"on_each_member's_sign": {"agree": 6, "disagree": 0}, "on_each_pair's_order": {"agree": 11, "disagree": 0, "too_close_to_tell": 4}, "mean_difference": -1.23, "mean_absolute_difference_as_percent_of_the_mean_size": 6.2, "mean_absolute_difference_in_changes_between_members_as_percent_of_their_mean_size": 26.6}}}]}